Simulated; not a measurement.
{"subject": "Diffusion of Sc along the (10-12)[1-210] symmetric tilt boundary of Ru (hcp)", "series": ["Solutes and the host's own atoms diffusing along the (10-12)[1-210] symmetric tilt boundary of Ru (hcp), in which the moving element changes", "Diffusion of Sc along grain boundaries of Ru (hcp), in which the boundary changes", "Diffusion of Sc along the (10-12)[1-210] symmetric tilt boundary of metals, in which the host changes"], "method": "Plane-wave PAW r²SCAN, at a cutoff of 450 eV, with no spin–orbit coupling, zero-point energy, tunnelling or entropy. The periodic cell has 128 sites and one defect, 8.3 Å from its images. Its size is fixed, as are the atoms at its second boundary, 12.7 Å away. The perfect crystal's cell has 96 sites, and meshes that are about as dense. A learned potential proposed the defect's forms and the hops between them, some of several atoms at once, within about 4.5 Å of the boundary. An optimiser of ours then relaxed on r²SCAN's forces the forms that might be lowest, and the forms and saddles of the lowest routes, aiming at 0.03 eV/Å, on 6 k-points and with a Gaussian smearing of 0.25 eV. Those runs had no spin. It passed by those of the host's hops that the potential, corrected by the case's DFT results, put about 0.3 eV or more under their route's top. Hops in which atoms pass from site to site in a ring round the cell were left out. Each relaxed hop was traced from end to end, in steps that move no atom by more than about 1 Å, so a short one may have no points but its ends and its top. No frequencies were calculated. Each energy is a single point on 36 k-points, with a search for lower electronic states, extrapolated from a smearing of 0.15 eV. There the program solves a few k-points and interpolates to the rest, and the search's trials take a coarser mesh. The other methods are such single points on r²SCAN's deciding structures, on 36 k-points, scaled to their own volume of Ru: PBEsol (360 eV, lengths × 0.9954) and RPBE (360 eV, lengths × 1.0116). Lengths, charges and moments are r²SCAN's. A route is a chain of hops that carries Sc on without end, at least partly along the named direction, and its migration barrier is its highest point over that defect's lowest form. A guest and its vacancy or extra atom travel together, within about half the cell's width, so routes on which they part are left out. Each activation energy counts from the lowest state in its own cell, so where the boundary binds the mover it can have a higher one than the crystal and still carry more. An activation energy adds the cost of forming that defect from the lowest state of Sc in the same cell, with the host's atoms taken from or given to the perfect crystal.", "known_errors": "In random cases without a gap, a second search, twice as hard and on another potential, changed the easiest direction's value by 0.03 eV on average (2% of the mean value), and by over 0.1 eV in 4 of 32, and the other direction's by 0.02 eV on average (1% of the mean value), and by over 0.1 eV in 3 of 32. In tests, mostly of metals' grain boundaries, a new search in a cell of about twice the area changed the easiest direction's value by 0.15 eV on average (8% of the mean value), and by over 0.1 eV in 7 of 12, and the other direction's by 0.13 eV on average (6% of the mean value), and by over 0.1 eV in 3 of 11. One ordered boundary or interface at 0 K isn't a real one, which is more disordered and has many routes.", "lab_check": "This sort missed its lab check, of activation energies in metals. Differences between guests in one metal were off by 0.41 eV, or 148% of their measured size. Differences between metals' self-diffusion were off by 0.50 eV, or 54% of their measured size. Most guests' measurements are of the triple product, which includes segregation, and were compared with the route's top over the guest in the perfect crystal. The median of three of our higher-energy boundaries stood for a polycrystal. Each was taken in its easiest direction, though a real polycrystal needs the harder ones too.", "clean_boundary": {"method": "r²SCAN", "crystal": "hcp", "disorientation_deg": 84.59, "energy_J_m2": 0.97, "excess_volume_A": 0.09, "work_of_separation_J_m2": 5.69, "roomiest_hole_radius_A": 1.89, "roomiest_hole_radius_in_the_bulk_A": 1.89, "repeat_in_coincidence_cells": 1, "found_by": "A search of 2,447 trials on interatomic potentials, ranked by the learned PET-MAD, varied the grains' slide, the boundary's number of atoms and its repeat, at the crystal's composition. r²SCAN relaxed the lowest candidates, and this is the lowest of those that ended soundly, or the simplest that ties with it."}, "in_the_perfect_crystal": [{"defect": "Sc on a site", "searched": {"PET-MAD": {"starts": 5, "forms": 1}, "r²SCAN": {"forms": 1}}, "forms": [{"form": "A", "Sc": {"neighbours_A": {"Ru": [2.7, 2.7, 2.7, 2.7, 2.7, 2.7, 2.75, 2.75, 2.75, 2.76, 2.76, 2.76]}, "next_atom_beyond_those_A": 3.77, "Voronoi_volume_A3": 14.4, "from_the_nearest_Ru_site_A": 0.0, "Bader_charge_e": 1.5}, "over_the_lowest_form_eV": {"r²SCAN": 0.0}}], "lowest_form_over_the_lowest_state_of_Sc_here_eV": {"r²SCAN": 0.0, "PBEsol": 0.0, "RPBE": 0.0}}, {"defect": "Sc in place of Ru, with one Ru vacancy", "searched": {"PET-MAD": {"starts": 40, "forms": 8, "paths": 32}, "r²SCAN": {"forms": 4, "paths": 3}}, "forms": [{"form": "A", "Sc": {"neighbours_A": {"Ru": [2.63, 2.63, 2.65, 2.66, 2.76, 2.76, 2.79, 2.88, 2.88, 2.88, 2.88]}, "next_atom_beyond_those_A": 3.57, "Voronoi_volume_A3": 16.3, "from_the_nearest_Ru_site_A": 0.28, "Bader_charge_e": 1.52}, "emptiest_Ru_site_before_it_was_emptied": {"neighbours_A": {"Ru": [2.64, 2.64, 2.64, 2.64, 2.64, 2.64, 2.7, 2.7, 2.7, 2.7, 2.7, 2.7]}, "next_atom_beyond_those_A": 3.78, "Voronoi_volume_A3": 13.5}, "nearest_atom_to_that_site_now_A": 2.37, "Sc_to_that_A": 2.37, "over_the_lowest_form_eV": {"r²SCAN": 0.0}}, {"form": "B", "Sc": {"neighbours_A": {"Ru": [2.64, 2.64, 2.67, 2.7, 2.71, 2.71, 2.8, 2.8, 2.85, 2.86, 2.99]}, "next_atom_beyond_those_A": 3.56, "Voronoi_volume_A3": 16.1, "from_the_nearest_Ru_site_A": 0.25, "Bader_charge_e": 1.51}, "emptiest_Ru_site_before_it_was_emptied": {"neighbours_A": {"Ru": [2.64, 2.64, 2.64, 2.64, 2.64, 2.64, 2.7, 2.7, 2.7, 2.7, 2.7, 2.7]}, "next_atom_beyond_those_A": 3.78, "Voronoi_volume_A3": 13.5}, "nearest_atom_to_that_site_now_A": 2.46, "Sc_to_that_A": 2.46, "over_the_lowest_form_eV": {"r²SCAN": 0.09}}, {"form": "C", "Sc": {"neighbours_A": {"Ru": [2.7, 2.7, 2.7, 2.7, 2.71, 2.71, 2.75, 2.75, 2.76, 2.76, 2.76, 2.76]}, "next_atom_beyond_those_A": 3.77, "Voronoi_volume_A3": 14.4, "from_the_nearest_Ru_site_A": 0.01, "Bader_charge_e": 1.5}, "emptiest_Ru_site_before_it_was_emptied": {"neighbours_A": {"Ru": [2.64, 2.64, 2.64, 2.64, 2.64, 2.64, 2.7, 2.7, 2.7, 2.7, 2.7, 2.7]}, "next_atom_beyond_those_A": 3.78, "Voronoi_volume_A3": 13.5}, "nearest_atom_to_that_site_now_A": 2.61, "Sc_to_that_A": 4.67, "over_the_lowest_form_eV": {"r²SCAN": 0.32}}], "lowest_form_over_the_lowest_state_of_Sc_here_eV": {"r²SCAN": 2.48, "PBEsol": 2.67, "RPBE": 2.31}, "main_hops": [{"hop": 1, "between_forms": ["B", "B"], "atoms_that_move_A": [["Sc", 2.21]], "Sc_at_the_top": {"neighbours_A": {"Ru": [2.45, 2.49, 2.49, 2.55, 2.93, 2.93, 2.93, 2.93]}, "next_atom_beyond_those_A": 3.5, "Voronoi_volume_A3": 17.6, "Bader_charge_e": 1.49}, "top_over_its_two_ends_eV": {"r²SCAN": [0.63, 0.63]}, "top_over_the_lowest_form_eV": {"r²SCAN": 0.72}}, {"hop": 2, "between_forms": ["B", "one that isn't listed"], "atoms_that_move_A": [["Ru", 2.63]], "Ru_at_the_top": {"neighbours_A": {"Ru": [2.39, 2.45, 2.45, 2.56, 2.8, 2.8, 2.9, 2.9]}, "next_atom_beyond_those_A": 3.31, "Voronoi_volume_A3": 16.8, "Bader_charge_e": 0.03}, "top_over_the_lowest_form_eV": {"r²SCAN": 2.26}}, {"hop": 3, "between_forms": ["B", "C"], "atoms_that_move_A": [["Ru", 2.61]], "Ru_at_the_top": {"neighbours_A": {"Ru": [2.4, 2.44, 2.44, 2.55, 2.81, 2.81, 2.83, 2.83]}, "next_atom_beyond_those_A": 3.44, "Voronoi_volume_A3": 16.7, "Bader_charge_e": 0.04}, "top_over_its_two_ends_eV": {"r²SCAN": [2.24, 2.01]}, "top_over_the_lowest_form_eV": {"r²SCAN": 2.33}}], "lowest_route_in_any_direction": {"hops_in_a_repeat": 6, "repeat_A": 2.7, "highest_hop": 3, "migration_barrier_eV": {"r²SCAN": 2.33, "PBEsol": 2.4, "RPBE": 2.15}}}, {"defect": "Sc as an interstitial, or on a site beside an interstitial Ru atom", "not_calculated": "The learned potential put this defect's forms, and any routes that it found, over 1 eV above another's."}], "at_the_boundary": [{"defect": "Sc on a site", "searched": {"PET-MAD": {"starts": 22, "forms": 6}, "r²SCAN": {"forms": 1}}, "forms": [{"form": "A", "Sc": {"height_A": 0.0, "neighbours_A": {"Ru": [2.63, 2.73, 2.73, 2.78, 2.78, 2.78, 2.78, 2.96, 2.96, 2.96, 2.96, 2.98, 2.98]}, "next_atom_beyond_those_A": 3.73, "Voronoi_volume_A3": 15.7, "from_the_nearest_Ru_site_A": 0.01, "Bader_charge_e": 1.54}, "over_the_lowest_form_eV": {"r²SCAN": 0.0}}], "lowest_form_over_the_lowest_state_of_Sc_here_eV": {"r²SCAN": 0.0, "PBEsol": 0.0, "RPBE": 0.0}}, {"defect": "Sc in place of Ru, with one Ru vacancy", "searched": {"PET-MAD": {"starts": 122, "forms": 100, "paths": 406}, "r²SCAN": {"forms": 14, "paths": 14, "further_tops_looked_at": 4}}, "forms": [{"form": "A", "Sc": {"height_A": 0.0, "neighbours_A": {"Ru": [2.73, 2.73, 2.8, 2.8, 2.8, 2.8, 2.88, 2.89, 2.89, 2.89, 2.98, 2.98]}, "next_atom_beyond_those_A": 3.59, "Voronoi_volume_A3": 16.7, "from_the_nearest_Ru_site_A": 0.22, "Bader_charge_e": 1.56}, "emptiest_Ru_site_before_it_was_emptied": {"height_A": 0.0, "neighbours_A": {"Ru": [2.53, 2.53, 2.53, 2.53, 2.59, 2.64, 2.64, 2.64, 2.64, 2.7, 2.7]}, "next_atom_beyond_those_A": 3.55, "Voronoi_volume_A3": 12.9}, "nearest_atom_to_that_site_now_A": 2.37, "Sc_to_that_A": 2.37, "over_the_lowest_form_eV": {"r²SCAN": 0.0}}, {"form": "B", "Sc": {"height_A": 0.0, "neighbours_A": {"Ru": [2.63, 2.75, 2.76, 2.77, 2.78, 2.79, 2.79, 2.92, 2.92, 2.94, 2.95, 2.96, 2.96]}, "next_atom_beyond_those_A": 3.73, "Voronoi_volume_A3": 15.6, "from_the_nearest_Ru_site_A": 0.01, "Bader_charge_e": 1.54}, "emptiest_Ru_site_before_it_was_emptied": {"height_A": 0.0, "neighbours_A": {"Ru": [2.53, 2.53, 2.53, 2.53, 2.59, 2.64, 2.64, 2.64, 2.64, 2.7, 2.7]}, "next_atom_beyond_those_A": 3.55, "Voronoi_volume_A3": 12.9}, "nearest_atom_to_that_site_now_A": 2.42, "Sc_to_that_A": 3.74, "over_the_lowest_form_eV": {"r²SCAN": 0.47}}, {"form": "C", "Sc": {"height_A": 1.61, "neighbours_A": {"Ru": [2.49, 2.59, 2.71, 2.78, 2.79, 2.8, 2.87, 2.9, 2.91, 2.92, 2.96]}, "next_atom_beyond_those_A": 3.45, "Voronoi_volume_A3": 16.4, "from_the_nearest_Ru_site_A": 0.39, "Bader_charge_e": 1.51}, "emptiest_Ru_site_before_it_was_emptied": {"height_A": 0.0, "neighbours_A": {"Ru": [2.53, 2.53, 2.53, 2.53, 2.59, 2.64, 2.64, 2.64, 2.64, 2.7, 2.7]}, "next_atom_beyond_those_A": 3.55, "Voronoi_volume_A3": 12.9}, "nearest_atom_to_that_site_now_A": 2.16, "Sc_to_that_A": 2.16, "over_the_lowest_form_eV": {"r²SCAN": 0.68}}, {"form": "D", "Sc": {"height_A": 0.0, "neighbours_A": {"Ru": [2.65, 2.71, 2.71, 2.88, 2.88, 2.9, 2.9, 2.97, 2.97, 3.0, 3.1, 3.1]}, "next_atom_beyond_those_A": 3.46, "Voronoi_volume_A3": 18.2, "from_the_nearest_Ru_site_A": 0.29, "Bader_charge_e": 1.57}, "emptiest_Ru_site_before_it_was_emptied": {"height_A": 0.0, "neighbours_A": {"Ru": [2.59, 2.67, 2.67, 2.67, 2.67, 2.7, 2.7, 2.93, 2.93, 2.93, 2.93, 2.94, 2.94]}, "next_atom_beyond_those_A": 3.74, "Voronoi_volume_A3": 14.8}, "nearest_atom_to_that_site_now_A": 2.42, "Sc_to_that_A": 2.42, "over_the_lowest_form_eV": {"r²SCAN": 0.97}}, {"form": "E", "Sc": {"height_A": 1.32, "neighbours_A": {"Ru": [2.66, 2.66, 2.67, 2.67, 2.7, 2.76, 2.76, 2.76, 2.76, 2.77, 2.77]}, "next_atom_beyond_those_A": 3.57, "Voronoi_volume_A3": 15.0, "from_the_nearest_Ru_site_A": 0.05, "Bader_charge_e": 1.48}, "emptiest_Ru_site_before_it_was_emptied": {"height_A": 1.95, "neighbours_A": {"Ru": [2.53, 2.53, 2.59, 2.6, 2.6, 2.67, 2.67, 2.7, 2.7, 2.81, 2.93, 2.93]}, "next_atom_beyond_those_A": 3.66, "Voronoi_volume_A3": 13.6}, "nearest_atom_to_that_site_now_A": 2.46, "Sc_to_that_A": 2.85, "over_the_lowest_form_eV": {"r²SCAN": 1.63}}, {"form": "F", "Sc": {"height_A": 1.88, "neighbours_A": {"Ru": [2.57, 2.57, 2.62, 2.63, 2.69, 2.76, 2.76, 2.78, 2.78, 2.87, 2.88]}, "next_atom_beyond_those_A": 3.43, "Voronoi_volume_A3": 14.8, "from_the_nearest_Ru_site_A": 0.14, "Bader_charge_e": 1.46}, "emptiest_Ru_site_before_it_was_emptied": {"height_A": 1.31, "neighbours_A": {"Ru": [2.62, 2.64, 2.64, 2.65, 2.65, 2.67, 2.67, 2.7, 2.7, 2.71, 2.71, 2.81]}, "next_atom_beyond_those_A": 3.66, "Voronoi_volume_A3": 13.6}, "nearest_atom_to_that_site_now_A": 2.56, "Sc_to_that_A": 2.91, "over_the_lowest_form_eV": {"r²SCAN": 2.02}}], "lowest_form_over_the_lowest_state_of_Sc_here_eV": {"r²SCAN": 1.17, "PBEsol": 1.32, "RPBE": 1.13}, "main_hops": [{"hop": 1, "between_forms": ["D", "D"], "atoms_that_move_A": [["Sc", 2.13]], "Sc_at_the_top": {"height_A": 0.0, "neighbours_A": {"Ru": [2.58, 2.58, 2.68, 2.68, 2.85, 2.87]}, "next_atom_beyond_those_A": 3.23, "Voronoi_volume_A3": 19.5, "Bader_charge_e": 1.56}, "top_over_its_two_ends_eV": {"r²SCAN": [0.31, 0.31]}, "top_over_the_lowest_form_eV": {"r²SCAN": 1.28}}, {"hop": 2, "between_forms": ["D", "B"], "atoms_that_move_A": [["Ru", 2.35]], "Ru_at_the_top": {"height_A": 0.0, "neighbours_A": {"Ru": [2.43, 2.44, 2.51, 2.51]}, "next_atom_beyond_those_A": 2.8, "Voronoi_volume_A3": 17.5, "Bader_charge_e": -0.03, "moment_muB": 0.5}, "top_over_its_two_ends_eV": {"r²SCAN": [1.5, 1.99]}, "top_over_the_lowest_form_eV": {"r²SCAN": 2.46}}, {"hop": 3, "between_forms": ["E", "F"], "atoms_that_move_A": [["Sc", 2.95]], "Sc_at_the_top": {"height_A": 1.77, "neighbours_A": {"Ru": [2.42, 2.42, 2.42, 2.43]}, "next_atom_beyond_those_A": 2.96, "Voronoi_volume_A3": 17.4, "Bader_charge_e": 1.42}, "top_over_its_two_ends_eV": {"r²SCAN": [1.42, 1.03]}, "top_over_the_lowest_form_eV": {"r²SCAN": 3.05}}, {"hop": 4, "between_forms": ["one that isn't listed", "one that isn't listed"], "atoms_that_move_A": [["Ru", 2.58]], "Ru_at_the_top": {"height_A": 0.02, "neighbours_A": {"Ru": [2.56, 2.59, 2.59, 2.6, 2.62, 2.71]}, "next_atom_beyond_those_A": 3.17, "Voronoi_volume_A3": 18.7, "Bader_charge_e": 0.12, "moment_muB": 0.98}, "top_over_the_lowest_form_eV": {"r²SCAN": 3.22}}, {"hop": 5, "between_forms": ["one that isn't listed", "one that isn't listed"], "atoms_that_move_A": [["Ru", 2.97]], "Ru_at_the_top": {"height_A": 0.93, "neighbours_A": {"Ru": [2.4, 2.4, 2.49, 2.6, 2.74, 2.83, 2.86]}, "next_atom_beyond_those_A": 3.11, "Voronoi_volume_A3": 17.3, "Bader_charge_e": 0.0}, "top_over_the_lowest_form_eV": {"r²SCAN": 3.25}}, {"hop": 6, "between_forms": ["C", "F"], "atoms_that_move_A": [["Ru", 2.59]], "Ru_at_the_top": {"height_A": 0.58, "neighbours_A": {"Ru": [2.4, 2.43, 2.51, 2.75, 2.85, 2.87, 2.92, 3.01], "Sc": [2.55]}, "next_atom_beyond_those_A": 3.43, "Voronoi_volume_A3": 16.4, "Bader_charge_e": -0.11}, "top_over_its_two_ends_eV": {"r²SCAN": [2.6, 1.26]}, "top_over_the_lowest_form_eV": {"r²SCAN": 3.28}}], "lowest_route_along_[1-210]": {"hops_in_a_repeat": 7, "repeat_A": {"[1-210]": 2.7, "[10-1-1]": 0.0}, "highest_hop": 2, "migration_barrier_eV": {"r²SCAN": 2.46, "PBEsol": 2.57, "RPBE": 2.25}}, "lowest_route_along_[10-1-1]": {"hops_in_a_repeat": 12, "repeat_A": {"[1-210]": 0.0, "[10-1-1]": 6.33}, "highest_hop": 6, "migration_barrier_eV": {"r²SCAN": 3.28, "PBEsol": 3.4, "RPBE": 3.04}}}, {"defect": "Sc as an interstitial, or on a site beside an interstitial Ru atom", "not_calculated": "The learned potential put this defect's forms, and any routes that it found, over 1 eV above another's."}], "result": {"in the perfect crystal": {"carried_in_r²SCAN_by": "Sc in place of Ru, with one Ru vacancy", "activation_energy_eV": {"r²SCAN": 4.81, "PBEsol": 5.08, "RPBE": 4.46}}, "along [1-210]": {"carried_in_r²SCAN_by": "Sc in place of Ru, with one Ru vacancy", "activation_energy_eV": {"r²SCAN": 3.64, "PBEsol": 3.88, "RPBE": 3.38}}, "along [10-1-1]": {"carried_in_r²SCAN_by": "Sc in place of Ru, with one Ru vacancy", "activation_energy_eV": {"r²SCAN": 4.46, "PBEsol": 4.71, "RPBE": 4.17}}, "segregation_energy_eV_negative_if_bound": {"r²SCAN": -0.85, "PBEsol": -0.88, "RPBE": -0.82}, "easiest_top_over_the_lowest_state_in_the_perfect_crystal_eV": {"r²SCAN": 2.79, "PBEsol": 3.01, "RPBE": 2.56}, "easiest_direction_less_the_perfect_crystal_eV": {"r²SCAN": -1.17, "PBEsol": -1.19, "RPBE": -1.08}, "agreement": "The methods agree on the sign. In r²SCAN, PBEsol and RPBE the activation energy is lower along the boundary. They span 0.11 eV, or 9% of the largest.", "with_the_segregation_energy_counted": {"about": "That difference plus the segregation energy is the change in the activation energy of the flux of Sc, while it's dilute and in equilibrium with the perfect crystal. A strongly bound one soon fills its sites, and then gains less.", "easiest_direction_less_the_perfect_crystal_eV": {"r²SCAN": -2.02, "PBEsol": -2.07, "RPBE": -1.9}, "agreement": "The methods agree on the sign. In r²SCAN, PBEsol and RPBE that flux has a lower activation energy along the boundary. They span 0.17 eV, or 8% of the largest."}, "log10_rates": {"about": "The common logarithm of (kT/h) exp(−E/kT), per second, with that activation energy as E. The prefactor is assumed, and entropies and correlation are left out, so it may be off by a few powers of ten.", "at_100_C": {"easiest direction": {"r²SCAN": -36.3, "PBEsol": -39.5, "RPBE": -32.8, "spread": 6.7}, "perfect crystal": {"r²SCAN": -52.1, "PBEsol": -55.7, "RPBE": -47.3, "spread": 8.4}}, "at_400_C": {"easiest direction": {"r²SCAN": -14.1, "PBEsol": -15.9, "RPBE": -12.2, "spread": 3.7}, "perfect crystal": {"r²SCAN": -22.9, "PBEsol": -24.9, "RPBE": -20.2, "spread": 4.7}}}}, "structures": {"of": "Sc in place of Ru, with one Ru vacancy, at the boundary, relaxed in r²SCAN", "cell_A": [[5.4082, 6.3328, 0.0], [-5.4082, 6.3328, 0.0], [0.0, 0.0, 25.3881]], "boundary_at_z_A": 12.69, "symbols": "Ru Ru Ru Ru Ru Ru Ru Ru Ru Ru Ru Ru Ru Ru Ru Ru Ru Ru Ru Ru Ru Ru Ru Ru Ru Ru Ru Ru Ru Ru Ru Ru Ru Ru Ru Ru Ru Ru Ru Ru Ru Ru Ru Ru Ru Ru Ru Ru Ru Ru Ru Ru Ru Ru Ru Ru Ru Ru Ru Ru Ru Ru Ru Ru Ru Ru Ru Ru Ru Ru Ru Ru Ru Ru Ru Ru Ru Ru Ru Ru Ru Ru Ru Ru Ru Ru Ru Ru Ru Ru Ru Ru Ru Ru Ru Ru Ru Ru Ru Ru Ru Ru Ru Ru Ru Ru Ru Ru Ru Ru Ru Ru Ru Ru Ru Ru Ru Ru Ru Ru Ru Ru Ru Ru Ru Ru Sc", "lowest_form_A": [[-2.7, 10.18, 0.0], [-2.7, 7.59, 0.0], [-1.35, 12.03, 1.31], [-1.35, 9.3, 1.95], [-1.35, 9.3, 23.44], [-1.35, 12.03, 24.08], [0.0, 3.85, 0.0], [0.0, 1.26, 0.0], [1.35, 5.7, 1.31], [1.35, 2.97, 1.95], [1.35, 2.97, 23.44], [1.35, 5.7, 24.08], [0.0, 10.18, 0.0], [0.0, 7.59, 0.0], [1.35, 12.03, 1.31], [1.35, 9.3, 1.95], [1.35, 9.3, 23.44], [1.35, 12.03, 24.08], [2.7, 10.18, 0.0], [2.7, 7.59, 0.0], [4.06, 12.03, 1.31], [4.06, 9.3, 1.95], [4.06, 9.3, 23.44], [4.06, 12.03, 24.08], [-2.7, 7.3, 2.93], [-2.7, 11.05, 3.45], [-1.35, 9.06, 4.54], [-1.35, 6.48, 5.03], [-2.7, 10.78, 6.1], [-2.7, 8.19, 6.64], [-1.34, 12.52, 7.67], [-1.35, 9.93, 8.18], [-2.7, 7.93, 9.28], [-2.7, 11.68, 9.76], [-1.38, 9.65, 10.76], [-1.36, 7.0, 11.39], [-1.37, 7.0, 14.0], [-1.38, 9.65, 14.62], [-2.7, 11.68, 15.63], [-2.7, 7.93, 16.11], [-1.35, 9.93, 17.21], [-1.34, 12.52, 17.72], [-2.7, 8.19, 18.75], [-2.7, 10.78, 19.29], [-1.35, 6.47, 20.36], [-1.35, 9.06, 20.85], [-2.7, 11.05, 21.94], [-2.7, 7.3, 22.46], [0.0, 0.97, 2.92], [0.0, 4.72, 3.45], [1.35, 2.73, 4.54], [1.35, 0.14, 5.03], [-0.0, 4.46, 6.08], [0.0, 1.86, 6.63], [1.34, 6.19, 7.67], [1.35, 3.6, 8.18], [0.01, 1.59, 9.26], [0.0, 5.36, 9.83], [1.38, 3.32, 10.76], [1.37, 0.67, 11.39], [0.01, 2.5, 12.7], [-0.01, 5.07, 12.69], [1.37, 0.67, 14.0], [1.38, 3.32, 14.62], [0.0, 5.36, 15.56], [0.01, 1.59, 16.13], [1.35, 3.6, 17.21], [1.34, 6.19, 17.72], [0.0, 1.86, 18.76], [-0.0, 4.46, 19.3], [1.35, 0.14, 20.36], [1.35, 2.73, 20.85], [0.0, 4.72, 21.94], [0.0, 0.97, 22.46], [0.0, 7.3, 2.92], [0.0, 11.05, 3.45], [1.35, 9.07, 4.53], [1.35, 6.48, 5.03], [0.0, 10.8, 6.08], [0.0, 8.19, 6.63], [1.35, 12.51, 7.67], [1.35, 9.92, 8.17], [-0.0, 7.93, 9.26], [-0.0, 11.69, 9.83], [1.37, 9.7, 10.74], [1.35, 7.02, 11.34], [0.0, 8.83, 12.7], [0.02, 11.4, 12.69], [1.35, 7.02, 14.04], [1.37, 9.7, 14.64], [-0.0, 11.69, 15.56], [-0.0, 7.93, 16.13], [1.35, 9.92, 17.22], [1.35, 12.52, 17.71], [0.0, 8.19, 18.76], [0.0, 10.8, 19.3], [1.35, 6.48, 20.36], [1.35, 9.07, 20.86], [0.0, 11.05, 21.94], [0.0, 7.3, 22.46], [2.7, 7.3, 2.92], [2.7, 11.05, 3.45], [4.06, 9.07, 4.53], [4.06, 6.48, 5.03], [2.71, 10.79, 6.09], [2.71, 8.19, 6.63], [4.06, 12.51, 7.67], [4.06, 9.92, 8.17], [2.71, 7.91, 9.25], [2.71, 11.69, 9.79], [4.04, 9.7, 10.74], [4.06, 7.02, 11.34], [2.71, 8.82, 12.69], [2.71, 11.44, 12.69], [4.06, 7.02, 14.04], [4.04, 9.7, 14.64], [2.71, 11.69, 15.6], [2.71, 7.91, 16.13], [4.06, 9.92, 17.22], [4.06, 12.52, 17.71], [2.71, 8.19, 18.76], [2.7, 10.79, 19.3], [4.06, 6.48, 20.36], [4.06, 9.07, 20.86], [2.7, 11.05, 21.94], [2.7, 7.3, 22.46], [-2.7, 11.19, 12.69]], "top_of_the_easiest_route_A": [[-2.7, 10.18, 0.0], [-2.7, 7.59, 0.0], [-1.35, 12.03, 1.31], [-1.35, 9.3, 1.95], [-1.35, 9.3, 23.44], [-1.35, 12.03, 24.08], [0.0, 3.85, 0.0], [0.0, 1.26, 0.0], [1.35, 5.7, 1.31], [1.35, 2.97, 1.95], [1.35, 2.97, 23.44], [1.35, 5.7, 24.08], [0.0, 10.18, 0.0], [0.0, 7.59, 0.0], [1.35, 12.03, 1.31], [1.35, 9.3, 1.95], [1.35, 9.3, 23.44], [1.35, 12.03, 24.08], [2.7, 10.18, 0.0], [2.7, 7.59, 0.0], [4.06, 12.03, 1.31], [4.06, 9.3, 1.95], [4.06, 9.3, 23.44], [4.06, 12.03, 24.08], [-2.7, 7.3, 2.92], [-2.7, 11.05, 3.44], [-1.35, 9.07, 4.52], [-1.35, 6.48, 5.01], [-2.7, 10.79, 6.06], [-2.7, 8.19, 6.62], [-1.35, 12.52, 7.65], [-1.35, 9.93, 8.15], [-2.69, 7.91, 9.25], [-2.7, 11.7, 9.78], [-1.36, 9.68, 10.72], [-1.31, 6.96, 11.36], [-2.73, 8.8, 12.69], [-1.31, 6.96, 14.03], [-1.35, 9.68, 14.66], [-2.7, 11.7, 15.61], [-2.69, 7.91, 16.14], [-1.35, 9.93, 17.24], [-1.35, 12.52, 17.74], [-2.7, 8.19, 18.77], [-2.7, 10.8, 19.32], [-1.35, 6.48, 20.37], [-1.35, 9.06, 20.86], [-2.7, 11.05, 21.95], [-2.7, 7.3, 22.47], [0.0, 0.97, 2.92], [0.0, 4.72, 3.44], [1.35, 2.73, 4.53], [1.35, 0.15, 5.01], [0.0, 4.46, 6.06], [0.0, 1.86, 6.61], [1.35, 6.18, 7.65], [1.36, 3.59, 8.13], [0.01, 1.58, 9.24], [0.02, 5.35, 9.78], [1.35, 3.29, 10.68], [1.35, 0.64, 11.38], [-0.1, 3.59, 12.69], [1.35, 0.64, 14.01], [1.36, 3.29, 14.71], [0.02, 5.35, 15.61], [0.01, 1.58, 16.14], [1.36, 3.59, 17.26], [1.35, 6.18, 17.73], [0.0, 1.86, 18.78], [0.0, 4.46, 19.33], [1.36, 0.14, 20.38], [1.36, 2.73, 20.86], [0.0, 4.72, 21.95], [0.0, 0.97, 22.47], [-0.0, 7.3, 2.91], [0.0, 11.06, 3.44], [1.35, 9.07, 4.52], [1.35, 6.48, 5.01], [0.0, 10.79, 6.07], [0.0, 8.19, 6.61], [1.35, 12.51, 7.66], [1.35, 9.93, 8.15], [-0.01, 7.93, 9.21], [-0.01, 11.68, 9.78], [1.34, 9.7, 10.73], [1.32, 7.11, 11.28], [-0.02, 8.84, 12.69], [0.04, 11.41, 12.69], [1.32, 7.11, 14.11], [1.34, 9.7, 14.66], [-0.01, 11.68, 15.61], [-0.01, 7.93, 16.18], [1.35, 9.93, 17.24], [1.35, 12.51, 17.73], [0.0, 8.19, 18.78], [0.0, 10.79, 19.32], [1.35, 6.48, 20.38], [1.35, 9.07, 20.87], [0.0, 11.06, 21.95], [-0.0, 7.3, 22.48], [2.7, 7.3, 2.91], [2.7, 11.06, 3.44], [4.06, 9.07, 4.52], [4.06, 6.48, 5.01], [2.7, 10.79, 6.06], [2.7, 8.19, 6.61], [4.06, 12.51, 7.66], [4.06, 9.92, 8.11], [2.71, 7.91, 9.23], [2.69, 11.69, 9.8], [4.02, 9.68, 10.64], [4.11, 7.06, 11.35], [2.73, 8.84, 12.69], [2.8, 11.41, 12.69], [4.11, 7.06, 14.04], [4.02, 9.68, 14.75], [2.69, 11.69, 15.59], [2.71, 7.91, 16.15], [4.06, 9.92, 17.27], [4.06, 12.51, 17.73], [2.7, 8.19, 18.78], [2.7, 10.79, 19.32], [4.06, 6.48, 20.38], [4.06, 9.07, 20.87], [2.7, 11.06, 21.95], [2.7, 7.3, 22.47], [-2.86, 11.44, 12.69]]}, "run_times": ["search for forms and paths on the learned potential PET-MAD, 14 runs (95 to 128 atoms): 2 to 2,657 s each on 8 vCPUs (AMD EPYC, Intel Xeon).", "search for forms and paths on the learned potential PET-MAD, 2 runs (127 to 129 atoms): 1,445 to 3,906 s each on 16 vCPUs (Intel Xeon).", "force constants on the learned potential PET-MAD, from which DFT's optimiser starts, 12 runs (127 to 128 atoms): 40 to 127 s each on 8 vCPUs (AMD EPYC, Intel Xeon).", "r²SCAN relaxations of forms, paths and saddles in the DFT code, 13 runs (127 to 128 atoms): 13 to 120 s each on one H100.", "r²SCAN single point, with a search for lower electronic states, in the DFT code, 13 runs (127 to 128 atoms): 42 to 61 s each on one H100.", "PBEsol stresses of the perfect crystal, for its lattice, in the DFT code (2 atoms): 13 s on 16 vCPUs (AMD EPYC).", "PBEsol single point, with a search for lower electronic states, in the DFT code, 5 runs (127 to 128 atoms): 21 to 23 s each on one H100.", "RPBE stresses of the perfect crystal, for its lattice, in the DFT code (2 atoms): 13 s on 16 vCPUs (AMD EPYC).", "RPBE single point, with a search for lower electronic states, in the DFT code, 5 runs (127 to 128 atoms): 22 to 30 s each on one H100.", "r²SCAN single point, with a search for lower electronic states, in the DFT code (128 atoms): 682 s on 16 vCPUs (AMD EPYC).", "PBEsol single point, with a search for lower electronic states, in the DFT code (128 atoms): 284 s on 16 vCPUs (AMD EPYC).", "RPBE single point, with a search for lower electronic states, in the DFT code (128 atoms): 331 s on 16 vCPUs (AMD EPYC).", "r²SCAN relaxations of forms, paths and saddles in the DFT code, 8 runs (95 to 96 atoms): 234 to 908 s each on 8 vCPUs (AMD EPYC 9755).", "r²SCAN single point, with a search for lower electronic states, in the DFT code, 8 runs (95 to 96 atoms): 676 to 1,503 s each on 8 vCPUs (AMD EPYC, AMD EPYC 9755).", "PBEsol single point, with a search for lower electronic states, in the DFT code, 4 runs (95 to 96 atoms): 238 to 597 s each on 8 vCPUs (AMD EPYC, AMD EPYC 9755).", "RPBE single point, with a search for lower electronic states, in the DFT code, 4 runs (95 to 96 atoms): 251 to 593 s each on 8 vCPUs (AMD EPYC, AMD EPYC 9755)."]}